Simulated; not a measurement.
{"formula": "RbVS2", "space_group": "C2/c", "property": "Bader charges", "method": {"name": "r²SCAN+rVV10, with Bader's analysis of the density", "program": "our DFT code", "known_error": "In our tests on over 100 crystals, our DFT code's and VASP's mean charges of an element differed by 0.01 e in the median, and by about 0.3 e at most, in perchlorates, where our DFT code's match a calculation with all the electrons."}, "notes": ["Sites are numbered by element in the order of the structure's list, and are given only where an element's atoms differ by 0.05 e or more.", "A Bader charge is not an oxidation state: in a salt it's usually smaller, and in an alloy it also counts how the atoms share the space.", "Our own script averages the atoms' charges, and gives any maximum of the density on a bond between two like atoms of a non-metal or metalloid to those atoms.", "The remaining notes are on the crystal's structure and ground state.", "Without a U, the gap in r²SCAN+rVV10 of a compound with moments on an open d shell can be several times too narrow.", "r²SCAN+rVV10 can choose the wrong magnetic order, or give one to a crystal that really has none."], "values": {"mean_charges_e": {"Rb": 0.84, "V": 1.39, "S": -1.11}, "charges_of_unlike_sites_e": {"S1": -1.09, "S2": -1.14}, "mean_basin_volumes_Å3": {"Rb": 28.6, "V": 11.3, "S": 34.5}}, "structure": {"cell": {"a": 13.085, "b": 5.701, "c": 13.348, "beta": 118.95}, "sites": [["Rb", "8f", 0.1817, 0.1126, 0.1025], ["V", "4e", 0, 0.3597, 0.25], ["V", "4e", 0, 0.8737, 0.25], ["S", "8f", 0.0365, 0.379, 0.643], ["S", "8f", 0.1524, 0.1133, 0.3508]], "relaxed_in": "r²SCAN+rVV10", "starting_structure": "a guess, made by putting other elements into another crystal's structure, and relaxing or resizing it with learned potentials"}, "ground_state": {"method": "r²SCAN+rVV10", "program": "our DFT code", "energy_above_hull_meV_per_atom": 73, "magnetic_order": "antiferromagnetic"}, "notes_on_the_results": {"notes": ["The remaining notes are on the crystal's structure and ground state.", "The crystal's relaxation began in space group Fddd with 16 atoms in the primitive cell, and didn't keep that symmetry."]}, "run_times": {"this_property": ["Our DFT code, r²SCAN+rVV10 single point with Bader charges (32 atoms, 60 k-points, spin-polarised): 2.8 min on 16 vCPUs (Intel Xeon)."]}}